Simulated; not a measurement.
{"material": "Pnnm FeSe₂(010) on P4/mmm K₂PdCl₄(001)", "family": "junctions of semiconductors and insulators", "design": {"substrate": "K2PdCl4", "film": "FeSe2", "fit": 1}, "method": "One abrupt interface between two stoichiometric slabs in vacuum, at 0 K, with the film strained to the substrate. Indices are on the axes of each space group's standard setting. Each crystal was relaxed beforehand in r²SCAN+rVV10 in VASP. The learned potential PET-MAD ranked its faces and endings, and with D3 chose the arrangement, and but for magnetic metals and some other magnets set the film's thinning and inner displacements and each slab's far face, which DFT holds as they are. r²SCAN+rVV10 in our DFT code (PAW, 480 eV, dipole correction) relaxed up to 6 Å on each side of the interface, and the same atoms of each slab alone, for up to three pairs of endings. The values are those of the pair with the highest work of separation less the cost of its two cuts, which is the potential's less what the bare slabs gain in DFT. Band edges are those of the unstrained bulk crystals in HSE06, plus any spin–orbit shift, lined up by the atoms' potentials in each slab's middle, and followed to the interface along any field there. The spin–orbit shifts of K₂PdCl₄ and FeSe₂ are from r²SCAN in VASP.", "check_against_measurements": {"summary": "The valence offsets were compared with published measurements on 103 pairs, whatever face was measured, and the conduction offsets on 40, many of them derived from measured gaps. They were 0.91 and 0.93 eV off (root mean square). Half of the valence offsets were within 0.38 eV, but 19 missed by over 1 eV, and the worst by 3.9 eV. Sorted afterwards, those with a face that is said to be made neutral by a partly filled plane, or with a warning of a field, did no better than predicting no change, and those with a gap of over 6 eV were about 1.2 eV off. The work and the dipole are unchecked. About a fifth of the library was added after this comparison: most of its magnets, ordered alloys and semimetals, every crystal of over 24 atoms, and those with Pr, Nd or a noble gas.", "properties": {"valence offset": {"bar": "missed, with a mean error in a change of 0.92 eV, against a bar of 0.35 and 1.76 for predicting no change", "least_change_taken_as_resolved": "0.95 eV"}, "conduction offset": {"bar": "missed, with a mean error in a change of 0.70 eV, against a bar of 0.35 and 1.42 for predicting no change", "least_change_taken_as_resolved": "0.95 eV"}}}, "warnings": ["Nothing tests how far the two crystals would react in time, or whether this interface could be grown. Other faces, endings or oxygen contents can give very different values."], "caution": "Some of these results are doubtful; see the notes after them.", "substrate": {"formula": "K2PdCl4", "space_group": "P4/mmm", "lattice_lengths_A": [7.004, 7.004, 4.011], "face": "(001)", "cells_in_the_ending": 1, "outer_planes_before_relaxing": "K, PdCl₄ at 2.0 Å (the cut goes through a plane of K₂, and leaves it partly filled, with K)", "on_the_relaxed_bare_face": "each element's outermost atom lies at a depth of 0.0 Å for K, 1.6 Å for Cl and 1.7 Å for Pd", "hse06_gap_eV": 3.05, "r2scan_rvv10_gap_without_spin_orbit_coupling_eV": 1.65, "spin_orbit_coupling_included": true, "bare_ionisation_energy_eV": 5.06, "bare_electron_affinity_eV": 2.02}, "film": {"formula": "FeSe2", "space_group": "Pnnm", "lattice_lengths_A": [4.77, 5.745, 3.572], "face": "(010)", "cells_in_the_ending": 1, "outer_planes_before_relaxing": "Se, Fe at 0.8 Å, Se at 1.5 Å, Se at 2.9 Å", "on_the_relaxed_bare_face": "each element's outermost atom lies at a depth of 0.0 Å for Se and 0.9 Å for Fe", "note": "The lattice lengths are the unstrained crystal's, and the bare levels the strained film's.", "hse06_gap_eV": 1.55, "r2scan_rvv10_gap_without_spin_orbit_coupling_eV": 0.79, "spin_orbit_coupling_included": true, "bare_ionisation_energy_eV": 5.62, "bare_electron_affinity_eV": 4.07}, "fit": "6 cells of FeSe₂(010) on 2 of K₂PdCl₄(001), with [001] along [100], in 98.1 Å² and 214 atoms; the film is strained by −1.9% and −2.1% in the plane and +0.8% along its normal", "values": {"valence_offset_eV": 0.35, "conduction_offset_eV": -1.14, "work_of_separation_J_per_m2": 0.16, "shortest_distance_across_A": 3.19, "interface_dipole_eV": 0.91, "alignment": "straddling (type I), with the lower conduction edge in FeSe₂ and the higher valence edge in FeSe₂"}, "standard_errors": {}, "definitions": {"valence_offset_eV": "The film's valence edge less the substrate's.", "conduction_offset_eV": "The film's conduction edge less the substrate's.", "work_of_separation_J_per_m2": "The energy to part the interface into two relaxed slabs, with the film still strained.", "shortest_distance_across_A": "The shortest distance between an atom of the substrate and one of the film.", "interface_dipole_eV": "How far joining raises the film's levels against the substrate's, from where a common vacuum level puts them."}, "search": ["the learned potential PET-MAD, with D3's dispersion, relaxed 32 placings, and has a work of separation of 0.25 J/m² for this one", "K₂PdCl₄ ends, before relaxing and in one cell of its face, in K, PdCl₄ at 2.0 Å (the cut goes through a plane of K₂, and leaves it partly filled, with K)", "FeSe₂ ends, before relaxing and in one cell of its face, in Se, Fe at 0.8 Å, Se at 1.5 Å, Se at 2.9 Å"], "other_endings": [], "bonding": "shortest distance across 3.19 Å (Se–K, the film's atom first); contacts within 1.17 times their covalent radii and 0.7 Å of both atoms' shortest: Se–K 5.1 per nm² at 3.19–3.77 Å, Fe–K 1.0 per nm² at 3.44 Å", "structure": {"cell_A": [[7.004, 0.0, 0.0], [0.0, 14.009, 0.0], [0.0, 0.0, 57.6]], "symbols": "K Pd Cl Cl Cl Cl K K Pd Cl Cl Cl Cl K K Pd Cl Cl Cl Cl K K Pd Cl Cl Cl Cl K K Pd Cl Cl Cl Cl K K Pd Cl Cl Cl Cl K K Pd Cl Cl Cl Cl K K Pd Cl Cl Cl Cl K K Pd Cl Cl Cl Cl K K Pd Cl Cl Cl Cl K Se Fe Se Se Fe Se Se Fe Se Se Fe Se Se Fe Se Se Fe Se Se Fe Se Se Fe Se Se Fe Se Se Fe Se Se Fe Se Se Fe Se Se Fe Se Se Fe Se Se Fe Se Se Fe Se Se Fe Se Se Fe Se Se Fe Se Se Fe Se Se Fe Se Se Fe Se Se Fe Se Se Fe Se Se Fe Se Se Fe Se Se Fe Se Se Fe Se Se Fe Se Se Fe Se Se Fe Se Se Fe Se Se Fe Se Se Fe Se Se Fe Se Se Fe Se Se Fe Se Se Fe Se Se Fe Se Se Fe Se Se Fe Se Se Fe Se Se Fe Se Se Fe Se Se Fe Se Se Fe Se Se Fe Se Se Fe Se", "substrate_atoms": 70, "positions_from_the_learned_potential_A": [[0.01, 3.5, 6.94], [7.0, 14.01, 8.68], [5.36, 5.36, 8.64], [1.64, 1.63, 8.64], [1.64, 5.36, 8.65], [5.36, 1.63, 8.62], [7.0, 3.5, 10.71], [3.5, 0.0, 10.6], [0.0, 0.0, 12.67], [5.37, 5.37, 12.67], [1.64, 1.64, 12.67], [1.64, 5.37, 12.67], [5.37, 1.64, 12.67], [0.0, 3.5, 14.68], [3.5, 0.0, 14.68], [0.0, 0.0, 16.68], [5.37, 5.37, 16.68], [1.64, 1.64, 16.68], [1.64, 5.37, 16.68], [5.37, 1.64, 16.68], [0.0, 3.5, 18.69], [3.5, 0.0, 18.69], [0.0, 0.0, 20.7], [5.37, 5.37, 20.7], [1.64, 1.64, 20.7], [1.64, 5.37, 20.7], [5.37, 1.64, 20.7], [0.02, 3.44, 22.7], [3.51, 13.99, 22.77], [0.01, 0.08, 24.87], [5.45, 5.3, 24.48], [1.63, 1.72, 24.72], [1.66, 5.29, 24.51], [5.38, 1.71, 24.7], [3.51, 0.35, 26.57], [0.01, 10.51, 6.94], [7.0, 7.0, 8.68], [5.36, 12.37, 8.64], [1.64, 8.64, 8.64], [1.64, 12.37, 8.65], [5.36, 8.63, 8.62], [7.0, 10.51, 10.71], [3.5, 7.01, 10.6], [0.0, 7.0, 12.67], [5.37, 12.37, 12.67], [1.64, 8.64, 12.67], [1.64, 12.37, 12.67], [5.37, 8.64, 12.67], [0.0, 10.51, 14.68], [3.5, 7.0, 14.68], [0.0, 7.0, 16.68], [5.37, 12.37, 16.68], [1.64, 8.64, 16.68], [1.64, 12.37, 16.68], [5.37, 8.64, 16.68], [0.0, 10.51, 18.69], [3.5, 7.0, 18.69], [0.0, 7.0, 20.7], [5.37, 12.37, 20.7], [1.64, 8.64, 20.7], [1.64, 12.37, 20.7], [5.37, 8.64, 20.7], [0.02, 10.58, 22.95], [3.52, 7.05, 22.64], [0.06, 6.96, 24.63], [5.37, 12.47, 24.97], [1.69, 8.59, 24.78], [1.65, 12.47, 24.95], [5.43, 8.59, 24.77], [3.58, 6.69, 26.19], [3.67, 4.96, 50.66], [5.42, 6.22, 49.72], [3.67, 7.65, 49.12], [5.42, 5.31, 47.71], [3.67, 8.65, 46.94], [5.42, 7.3, 46.18], [3.67, 4.96, 44.81], [5.42, 6.32, 44.05], [3.67, 7.67, 43.29], [5.42, 5.33, 41.92], [3.67, 8.65, 41.16], [5.43, 7.3, 40.4], [3.67, 4.96, 39.02], [5.42, 6.32, 38.26], [3.67, 7.67, 37.5], [5.42, 5.33, 36.13], [3.67, 8.65, 35.37], [5.43, 7.3, 34.6], [3.67, 4.96, 33.24], [5.42, 6.31, 32.48], [3.67, 7.64, 31.73], [5.42, 5.31, 30.29], [3.67, 8.58, 29.73], [5.43, 7.31, 28.78], [3.67, 0.29, 50.66], [5.42, 1.55, 49.72], [3.67, 2.98, 49.12], [5.42, 0.64, 47.71], [3.67, 3.98, 46.94], [5.42, 2.63, 46.18], [3.67, 0.29, 44.81], [5.42, 1.65, 44.05], [3.67, 3.0, 43.29], [5.42, 0.66, 41.92], [3.67, 3.98, 41.16], [5.43, 2.63, 40.4], [3.67, 0.29, 39.02], [5.42, 1.65, 38.26], [3.67, 3.0, 37.5], [5.42, 0.66, 36.13], [3.67, 3.98, 35.37], [5.43, 2.63, 34.6], [3.67, 0.3, 33.24], [5.42, 1.65, 32.48], [3.67, 2.97, 31.71], [5.42, 0.65, 30.28], [3.67, 3.88, 29.69], [5.42, 2.62, 28.73], [3.67, 9.63, 50.66], [5.42, 10.89, 49.72], [3.67, 12.32, 49.12], [5.42, 9.98, 47.71], [3.67, 13.32, 46.94], [5.42, 11.97, 46.18], [3.67, 9.63, 44.81], [5.42, 10.99, 44.05], [3.67, 12.34, 43.29], [5.42, 10.0, 41.92], [3.67, 13.32, 41.16], [5.43, 11.97, 40.4], [3.67, 9.63, 39.02], [5.42, 10.99, 38.26], [3.67, 12.34, 37.5], [5.42, 10.0, 36.13], [3.67, 13.32, 35.37], [5.43, 11.97, 34.6], [3.67, 9.64, 33.24], [5.43, 10.99, 32.49], [3.67, 12.31, 31.72], [5.42, 10.0, 30.31], [3.67, 13.22, 29.7], [5.42, 11.96, 28.74], [0.17, 4.96, 50.66], [1.92, 6.22, 49.72], [0.17, 7.65, 49.12], [1.92, 5.31, 47.71], [0.17, 8.65, 46.94], [1.92, 7.3, 46.18], [0.17, 4.96, 44.81], [1.92, 6.32, 44.05], [0.17, 7.67, 43.29], [1.92, 5.33, 41.92], [0.17, 8.65, 41.16], [1.92, 7.3, 40.4], [0.17, 4.96, 39.02], [1.92, 6.32, 38.26], [0.17, 7.67, 37.5], [1.92, 5.33, 36.13], [0.17, 8.65, 35.37], [1.92, 7.3, 34.6], [0.17, 4.96, 33.23], [1.92, 6.31, 32.48], [0.17, 7.64, 31.72], [1.92, 5.31, 30.3], [0.16, 8.58, 29.72], [1.89, 7.32, 28.79], [0.17, 0.29, 50.66], [1.92, 1.55, 49.72], [0.17, 2.98, 49.12], [1.92, 0.64, 47.71], [0.17, 3.98, 46.94], [1.92, 2.63, 46.18], [0.17, 0.29, 44.81], [1.92, 1.65, 44.05], [0.17, 3.0, 43.29], [1.92, 0.66, 41.92], [0.17, 3.98, 41.16], [1.92, 2.63, 40.4], [0.17, 0.29, 39.02], [1.92, 1.65, 38.26], [0.17, 3.0, 37.5], [1.92, 0.66, 36.13], [0.17, 3.98, 35.37], [1.92, 2.63, 34.6], [0.17, 0.29, 33.23], [1.92, 1.65, 32.48], [0.17, 2.97, 31.7], [1.93, 0.64, 30.29], [0.17, 3.89, 29.68], [1.91, 2.63, 28.74], [0.17, 9.63, 50.66], [1.92, 10.89, 49.72], [0.17, 12.32, 49.12], [1.92, 9.98, 47.71], [0.17, 13.32, 46.94], [1.92, 11.97, 46.18], [0.17, 9.63, 44.81], [1.92, 10.99, 44.05], [0.17, 12.34, 43.29], [1.92, 10.0, 41.92], [0.17, 13.32, 41.16], [1.92, 11.97, 40.4], [0.17, 9.63, 39.02], [1.92, 10.99, 38.26], [0.17, 12.34, 37.5], [1.92, 10.0, 36.13], [0.17, 13.32, 35.37], [1.92, 11.97, 34.6], [0.17, 9.64, 33.24], [1.92, 10.99, 32.49], [0.17, 12.32, 31.71], [1.91, 10.0, 30.31], [0.17, 13.23, 29.68], [1.92, 11.96, 28.75]], "relaxed_positions_A": [[0.01, 3.5, 6.94], [7.0, 14.01, 8.68], [5.36, 5.36, 8.64], [1.64, 1.63, 8.64], [1.64, 5.36, 8.65], [5.36, 1.63, 8.62], [7.0, 3.5, 10.71], [3.5, 0.0, 10.6], [0.0, 0.0, 12.67], [5.37, 5.37, 12.67], [1.64, 1.64, 12.67], [1.64, 5.37, 12.67], [5.37, 1.64, 12.67], [0.0, 3.5, 14.68], [3.5, 0.0, 14.68], [0.0, 0.0, 16.68], [5.37, 5.37, 16.68], [1.64, 1.64, 16.68], [1.64, 5.37, 16.68], [5.37, 1.64, 16.68], [0.0, 3.5, 18.69], [3.5, 0.0, 18.69], [0.0, 0.0, 20.7], [5.37, 5.37, 20.7], [1.64, 1.64, 20.7], [1.64, 5.37, 20.7], [5.37, 1.64, 20.7], [0.03, 3.46, 22.68], [3.51, 13.99, 22.7], [0.01, 0.06, 24.77], [5.45, 5.32, 24.51], [1.63, 1.7, 24.67], [1.65, 5.31, 24.54], [5.39, 1.7, 24.65], [3.52, 0.27, 26.44], [0.01, 10.51, 6.94], [7.0, 7.0, 8.68], [5.36, 12.37, 8.64], [1.64, 8.64, 8.64], [1.64, 12.37, 8.65], [5.36, 8.63, 8.62], [7.0, 10.51, 10.71], [3.5, 7.01, 10.6], [0.0, 7.0, 12.67], [5.37, 12.37, 12.67], [1.64, 8.64, 12.67], [1.64, 12.37, 12.67], [5.37, 8.64, 12.67], [0.0, 10.51, 14.68], [3.5, 7.0, 14.68], [0.0, 7.0, 16.68], [5.37, 12.37, 16.68], [1.64, 8.64, 16.68], [1.64, 12.37, 16.68], [5.37, 8.64, 16.68], [0.0, 10.51, 18.69], [3.5, 7.0, 18.69], [0.0, 7.0, 20.7], [5.37, 12.37, 20.7], [1.64, 8.64, 20.7], [1.64, 12.37, 20.7], [5.37, 8.64, 20.7], [0.03, 10.56, 22.87], [3.52, 7.05, 22.62], [0.05, 6.98, 24.62], [5.38, 12.44, 24.87], [1.67, 8.62, 24.77], [1.65, 12.44, 24.89], [5.43, 8.62, 24.75], [3.58, 6.77, 26.16], [3.66, 4.95, 50.68], [5.41, 6.22, 49.74], [3.66, 7.65, 49.14], [5.41, 5.3, 47.72], [3.66, 8.65, 46.95], [5.41, 7.29, 46.2], [3.66, 4.96, 44.83], [5.41, 6.31, 44.07], [3.66, 7.66, 43.3], [5.41, 5.33, 41.94], [3.66, 8.64, 41.17], [5.41, 7.29, 40.41], [3.66, 4.96, 39.04], [5.41, 6.31, 38.28], [3.66, 7.66, 37.51], [5.41, 5.33, 36.14], [3.66, 8.64, 35.38], [5.41, 7.29, 34.62], [3.66, 4.96, 33.25], [5.41, 6.31, 32.49], [3.66, 7.64, 31.74], [5.41, 5.3, 30.33], [3.66, 8.59, 29.71], [5.42, 7.32, 28.79], [3.66, 0.28, 50.68], [5.41, 1.55, 49.74], [3.66, 2.98, 49.14], [5.41, 0.63, 47.72], [3.66, 3.98, 46.95], [5.41, 2.62, 46.2], [3.66, 0.29, 44.83], [5.41, 1.64, 44.07], [3.66, 2.99, 43.3], [5.41, 0.66, 41.94], [3.66, 3.98, 41.17], [5.41, 2.63, 40.41], [3.66, 0.29, 39.04], [5.41, 1.64, 38.28], [3.66, 2.99, 37.51], [5.41, 0.66, 36.14], [3.66, 3.98, 35.38], [5.41, 2.63, 34.62], [3.66, 0.3, 33.26], [5.41, 1.64, 32.48], [3.66, 2.97, 31.73], [5.41, 0.63, 30.33], [3.66, 3.91, 29.69], [5.41, 2.63, 28.75], [3.66, 9.62, 50.68], [5.41, 10.89, 49.74], [3.66, 12.32, 49.14], [5.41, 9.97, 47.72], [3.66, 13.31, 46.95], [5.41, 11.96, 46.2], [3.66, 9.63, 44.83], [5.41, 10.98, 44.07], [3.66, 12.33, 43.3], [5.41, 10.0, 41.94], [3.66, 13.31, 41.17], [5.41, 11.96, 40.41], [3.66, 9.63, 39.04], [5.41, 10.98, 38.28], [3.66, 12.33, 37.51], [5.41, 10.0, 36.14], [3.66, 13.31, 35.38], [5.41, 11.96, 34.62], [3.66, 9.63, 33.26], [5.41, 10.98, 32.49], [3.66, 12.31, 31.74], [5.41, 9.98, 30.34], [3.66, 13.24, 29.71], [5.41, 11.98, 28.76], [0.15, 4.95, 50.68], [1.91, 6.22, 49.74], [0.16, 7.65, 49.14], [1.91, 5.3, 47.72], [0.16, 8.65, 46.95], [1.91, 7.29, 46.2], [0.16, 4.96, 44.83], [1.91, 6.31, 44.07], [0.16, 7.66, 43.3], [1.91, 5.33, 41.94], [0.16, 8.64, 41.17], [1.91, 7.29, 40.41], [0.16, 4.96, 39.04], [1.91, 6.31, 38.28], [0.16, 7.66, 37.51], [1.91, 5.33, 36.14], [0.16, 8.64, 35.38], [1.91, 7.29, 34.62], [0.16, 4.96, 33.25], [1.91, 6.31, 32.49], [0.16, 7.64, 31.74], [1.91, 5.3, 30.33], [0.15, 8.6, 29.71], [1.89, 7.32, 28.8], [0.15, 0.28, 50.68], [1.91, 1.55, 49.74], [0.16, 2.98, 49.14], [1.91, 0.63, 47.72], [0.16, 3.98, 46.95], [1.91, 2.62, 46.2], [0.16, 0.29, 44.83], [1.91, 1.64, 44.07], [0.16, 2.99, 43.3], [1.91, 0.66, 41.94], [0.16, 3.98, 41.17], [1.91, 2.63, 40.41], [0.16, 0.29, 39.04], [1.91, 1.64, 38.28], [0.16, 2.99, 37.51], [1.91, 0.66, 36.14], [0.16, 3.98, 35.38], [1.91, 2.63, 34.62], [0.16, 0.29, 33.25], [1.91, 1.64, 32.48], [0.16, 2.97, 31.72], [1.91, 0.63, 30.33], [0.16, 3.91, 29.68], [1.92, 2.64, 28.75], [0.15, 9.62, 50.68], [1.91, 10.89, 49.74], [0.16, 12.32, 49.14], [1.91, 9.97, 47.72], [0.16, 13.31, 46.95], [1.91, 11.96, 46.2], [0.16, 9.63, 44.83], [1.91, 10.98, 44.07], [0.16, 12.33, 43.3], [1.91, 10.0, 41.94], [0.16, 13.31, 41.17], [1.91, 11.96, 40.41], [0.16, 9.63, 39.04], [1.91, 10.98, 38.28], [0.16, 12.33, 37.51], [1.91, 10.0, 36.14], [0.16, 13.31, 35.38], [1.91, 11.96, 34.62], [0.16, 9.63, 33.26], [1.91, 10.98, 32.49], [0.16, 12.31, 31.73], [1.91, 9.98, 30.34], [0.16, 13.25, 29.69], [1.91, 11.98, 28.77]], "largest_force_eV_per_A": 0.061}, "notes_on_the_results": {"warnings": ["K₂PdCl₄'s bare levels, and so the dipole, are those of its partly filled plane, and may be far from a real surface's. So may the line-up, where the crystals hardly bond.", "Alone, the slab of FeSe₂ has states deep in its gap, as a face that isn't fully reconstructed does. Its bare levels, the dipole and the work may therefore be far from a real surface's, and so may the line-up where the crystals hardly bond.", "The joined cell has next to no gap in r²SCAN, so the offsets depend on how the states there are filled.", "The comparison with measurements had no search of the whole zone, and took every spin–orbit shift from r²SCAN, so it doesn't test how the edges of FeSe₂ are found here."]}, "run_times": ["structure search with the learned potential PET-MAD and D3 (214 atoms): 279 s on 16 vCPUs (AMD EPYC).", "r²SCAN+rVV10 potentials and edges of a bulk crystal in our DFT code, 2 runs (6 to 7 atoms): 6 s each on 16 vCPUs (AMD EPYC, Intel Xeon).", "HSE06 band edges of a bulk crystal in our DFT code, 2 runs (6 to 7 atoms): 6 to 12 s each on 16 vCPUs (AMD EPYC).", "r²SCAN+rVV10 relaxation of a slab in our DFT code, 3 runs (70 to 214 atoms): 66 to 2,570 s each on 16 vCPUs (AMD EPYC, Intel Xeon).", "r²SCAN+rVV10 single point of a slab in our DFT code (214 atoms): 886 s on 60 vCPUs (Intel Xeon).", "r²SCAN+rVV10 single point of a slab in our DFT code, 2 runs (70 to 144 atoms): 65 to 306 s each on 16 vCPUs (Intel Xeon).", "r²SCAN+rVV10 single point of a slab in our DFT code, with no result as it stopped with an error, 2 runs: 1,196 to 1,343 s each on 16 vCPUs (AMD EPYC).", "HSE06 band edges of K₂PdCl₄, at listed points and over the zone, in our DFT code (7 atoms): 13 s on 16 vCPUs (AMD EPYC).", "HSE06 band edges of FeSe₂, at listed points and over the zone, in our DFT code (6 atoms): 11 s on 16 vCPUs (AMD EPYC)."]}